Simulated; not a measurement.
{"formula": "BaInTaO5", "space_group": "C2/c", "property": "Bader charges", "method": {"name": "r²SCAN, with Bader's analysis of the density", "program": "our DFT code", "known_error": "In our tests on over 100 crystals, our DFT code's and VASP's mean charges of an element differed by 0.01 e in the median, and by about 0.3 e at most, in perchlorates, where our DFT code's match a calculation with all the electrons."}, "notes": ["A Bader charge is not an oxidation state: in a salt it's usually smaller, and in an alloy it also counts how the atoms share the space.", "Our own script averages the atoms' charges, and gives any maximum of the density on a bond between two like atoms of a non-metal or metalloid to those atoms.", "The values leave out spin–orbit coupling.", "The remaining notes are on the crystal's structure and ground state.", "In a wide-gap oxide of Ti, V, Nb, Ta, Mo or W, the gap in r²SCAN is typically 0 to 15% below the measured edge of absorption, by our tests."], "structure": {"cell": {"a": 7.218, "b": 9.798, "c": 7.71, "beta": 113.15}, "sites": [["Ba", "4e", 0, 0.3272, 0.25], ["In", "4e", 0, 0.691, 0.25], ["Ta", "4a", 0, 0, 0], ["O", "4e", 0, 0.0471, 0.25], ["O", "8f", 0.0939, 0.1907, 0.5827], ["O", "8f", 0.2143, 0.4416, 0.9186]], "relaxed_in": "r²SCAN", "starting_structure": "a guess, made by putting other elements into a known structure and scaling its cell"}, "values": {"mean_charges_e": {"Ba": 1.63, "In": 1.88, "Ta": 3.05, "O": -1.31}, "mean_basin_volumes_Å3": {"Ba": 24.3, "In": 15.0, "Ta": 9.0, "O": 15.4}}, "ground_state": {"method": "r²SCAN", "program": "our DFT code", "energy_above_hull_meV_per_atom": 96, "magnetic_order": "none"}, "run_times": {"this_property": ["Our DFT code, r²SCAN single point with Bader charges (16 atoms, 180 k-points): 19 s on 16 vCPUs (AMD EPYC)."]}}